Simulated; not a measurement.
{"reaction": "CoCp(CO) + HBr → CoHCpBr(CO)", "what": "Oxidative addition in the gas: the metal inserts into the Br–H bond of HBr.", "abbreviations": {"Cp": "cyclopentadienyl, C5H5"}, "about": "One reaction of two uncharged molecules in the gas. The first is a precursor for atomic layer or chemical vapour deposition, a fragment of one or the product of its earlier exchanges, and the other a co-reactant, etchant, by-product or radical that it may meet. Such reactions run where doses overlap, and are only analogues of those on a surface. The reaction was listed by rule, so the same pair may react faster in another way, and its molecules may never have been made. Each is taken as a monomer, though some, such as BH3 and many of Al's, dimerise. Formulas show which atoms are joined, and no multiple bonds.", "method": {"program": "PySCF 2.15.1, in Gaussian basis sets with density fitting. Elements beyond Kr have scalar-relativistic core potentials, and lighter ones no relativity.", "search": "The learned potential OrbMol-v2 searched each molecule's shapes, conformers and spins. It sought the path from random guesses with the bonds half made, and by drawing the free molecules together, and followed each saddle down on both sides. Isomers of one complex are taken to interconvert freely.", "structures": "The lowest few forms of each molecule and the lowest path's saddles were relaxed in ωB97X-D3(BJ), in def2-TZVP with def2-SVP on C and H. So were that path's intermediates, and the reactants' complex and the deepest one where the potential binds them by over 34 kJ/mol, in one whole spin. That functional also gave the harmonic vibrations (by finite differences), the dipoles, the Mayer bond orders and the Hirshfeld charges, whose free atoms are spherical, spin-restricted Hartree–Fock ones.", "energies": "Single points on those structures in def2-TZVPD, with no counterpoise correction. ωB97M-V is the main method, and each molecule has the spin that is lowest in it. Open shells are unrestricted, and so is a singlet saddle, pair's complex or molecule with a partly filled d shell, where ωB97X-D3(BJ) finds that lower. Those states were tested for stability only in that functional, from which the others start. The d⁰ molecules of Cr, Ru and Os were tested too, unless a doubt says otherwise, but are taken as open shells only where all four functionals prefer that by 8 kJ/mol or more, since exact exchange favours it. Other singlet molecules are restricted and untested. r²SCAN has no exact exchange, and usually puts barriers too low. Spin–orbit coupling is left out, but for the levels of free O, OH and halogen atoms, which are from separate first-order PBE0 runs in our DFT code.", "CCSD(T)": "On restricted Hartree–Fock orbitals with a frozen core, in def2-TZVPP, plus MP2's change on going to def2-QZVPP. It isn't extrapolated to a complete basis. Transition metals' outer s and p shells, and the d shells of Ga to Br and In to I, are correlated in these valence bases with no counterpoise correction, which overbinds their saddles and complexes (by up to 26 kJ/mol, or 39%, in a few tests in MP2).", "thermal_terms": "Ideal gases at 1 bar, of rigid rotors with unscaled harmonic vibrations, each in one conformer. The entropy of modes under about 100 cm⁻¹ is damped by Grimme's formula. All the methods share these terms.", "rates": "Transition-state theory from the free reactants over each saddle, with Eckart's tunnelling. That is in series with their meeting, as hard spheres 5 Å across, and with the products' parting, by detailed balance with such a meeting (or for a single product, with its falling apart at kT/h). They're forward rates, in the limit of high pressure, with any complex in a steady state. An error of 10 kJ/mol changes one eightfold at 300 °C. The shared entropies' error can be tenfold too, and isn't in the spread."}, "known_errors": ["Against measurements on small molecules, ωB97M-V missed three of our five marks. Its reaction enthalpies are off by 7 kJ/mol on average (8%) in 27 cases with no transition metal, which passed, and by 20 (24%) in 14 with one, which missed. Its 16 rates of abstraction are off threefold on average, which passed. Its 12 other rates are off twentyfold, and their changes between like cases by 106%, which missed. The worst are its only two of transition metals: Ti(NMe2)4 with NH3 is ten million times too slow, for no known reason, and Fe(CO)4 with H2, which changes spin, 20,000 times too fast. Its 20 activation energies are off by 7 kJ/mol (42%), which missed. In that order CCSD(T), which lacks that Ti case, is off by 6%, 16%, elevenfold, eightfold and 21%. Four more cases have no calculated rate. Nearly all the rates are of silanes and germanes, and none is of Mo, W, Ru, Rh or Ir, nor of an exchange between centres, a silylation, an addition to an oxo or a transfer of O.", "In 47 random cases with a rate, most of them small, a separate search from other random starts gave one over ten times higher in 1 (2%), by 300,000 times, and over ten times lower in 2.", "DFT refines only the potential's lowest saddle for a stage, unless that fails. "], "molecules": {"CoCp(CO)": {"spin": "triplet", "charges_e": ["Co +0.15"], "dipole_D": 1.0, "symmetry_number": 1}, "HBr": {"spin": "singlet", "reacting_bonds": ["Br–H 1.42 Å, order 0.99"], "charges_e": ["Br -0.10"], "dipole_D": 0.95, "symmetry_number": 1}, "CoHCpBr(CO)": {"spin": "singlet", "reacting_bonds": ["Co–Br 2.33 Å, order 0.90", "Co–H 1.44 Å, order 0.81"], "charges_e": ["Co +0.04"], "dipole_D": 5.36, "symmetry_number": 1}}, "the_parted_bond_in_the_product": "Br–H 2.67 Å, order 0.02", "reaction_enthalpy_at_298_K_kJ_mol": {"ωB97M-V": -71.0, "PW6B95-D3(BJ)": -64.3, "PBE0-D3(BJ)": -66.6, "r²SCAN-D4": -117.9, "CCSD(T)": -129.0, "range": "64.7 kJ/mol, 72% of their mean size", "signs": "agree"}, "of_which_zero_point_kJ_mol": 13.8, "reaction_entropy_at_298_K_J_mol_K": -162.1, "ωB97M-V_reaction_free_energy_at_1_bar_kJ_mol": {"100 °C": -10.3, "200 °C": 6.2, "300 °C": 22.7, "400 °C": 39.1}, "paths": [{"whole_spin": "singlet", "tries": 80, "path": "The lowest found. A lower one may exist.", "stages": [{"no_barrier": "On the potential the free reactants can fall together into the product with no barrier. ωB97X-D3(BJ) single points at 22 places on that approach, from +69 to -88 kJ/mol over those molecules in their lowest spins, show none over 4 kJ/mol, though one between two of them wouldn't show, and that functional and basis tend to bind more than ωB97M-V does."}]}, {"whole_spin": "triplet", "tries": 144, "path": "The lowest found. A lower one may exist.", "stages": [{"saddle_between": "the reactants' complex and the product, by descents on the potential, whose saddle is like this one", "imaginary_mode_cm-1": "440i", "enthalpy_over_the_free_reactants_at_298_K_kJ_mol": {"ωB97M-V": 13.3, "PW6B95-D3(BJ)": 10.9, "PBE0-D3(BJ)": 5.4, "r²SCAN-D4": -16.4, "range": "29.7 kJ/mol, 258% of their mean size", "signs": "differ"}, "of_which_zero_point_kJ_mol": -0.4, "entropy_at_298_K_J_mol_K": -133.2, "parting": ["Br–H 1.92 Å, order 0.24"], "forming": ["Co–Br 2.40 Å, order 0.79", "Co–H 1.50 Å, order 0.60"], "charge_on_the_first_reactants_atoms_e": 0.18, "spin_on_them": 2.02, "structure_Å": "Co 0.00 0.00 0.00; C 0.72 -1.03 1.84; H 1.01 -0.49 2.74; C -0.59 -1.49 1.53; H -1.47 -1.41 2.16; C -0.53 -2.14 0.24; H -1.36 -2.60 -0.28; C 0.81 -2.07 -0.22; H 1.17 -2.44 -1.18; C 1.57 -1.34 0.74; H 2.64 -1.13 0.68; C -0.40 1.66 0.87; O -0.53 2.63 1.43; Br 0.17 0.61 -2.32; H 1.08 0.83 -0.63"}]}], "rates": {"whole_spin": "singlet", "no_saddle": "The methods enter only by the reaction's free energy, so their agreement says nothing of the rate's error.", "°C": [100, 200, 300, 400], "log10_rate_constant_cm3_per_molecule_and_s": {"ωB97M-V": [-9.5, -9.5, -9.4, -9.5], "PW6B95-D3(BJ)": [-9.5, -9.5, -9.5, -9.7], "PBE0-D3(BJ)": [-9.5, -9.5, -9.5, -9.6], "r²SCAN-D4": [-9.5, -9.5, -9.4, -9.4], "CCSD(T)": [-9.5, -9.5, -9.4, -9.4], "range": [0.0, 0.0, 0.1, 0.3]}, "ωB97M-V_log10_chance_per_collision": [0.0, 0.0, 0.0, -0.1], "ωB97M-V_limited_at_300_°C_by": "the reactants' meeting, so this is only a ceiling, and the need to line up can make the real rate far lower"}, "doubts": ["A single product has to lose its energy in collisions, so at a reactor's low pressure the rate can be far lower, or the product may fall apart in another way.", "Some of these results are doubtful; see the notes after them."], "notes_on_the_results": {"doubts": ["In ωB97X-D3(BJ) CoHCpBr(CO) has a triplet form at least 41 kJ/mol lower, in which a new C–H bond has formed and a ligand has left the Co, so it may not last.", "The rate is the singlet path's, which the reactants in their lowest spins can reach only by a change of spin. That crossing wasn't calculated, and can make it far slower.", "The triplet path, which the reactants enter with no crossing, gives a log10 rate constant of -14.3 at 300 °C in ωB97M-V, which is what would remain if they never crossed on the way in."]}, "run_times": ["search over shapes, conformers and spins, with the learned potential OrbMol-v2, 3 runs (2 to 15 atoms): 14 to 82 s each on 4 vCPUs (AMD EPYC, Intel Xeon).", "ωB97X-D3(BJ) relaxations and vibrations, and single points in four functionals, in PySCF, 2 runs (13 to 15 atoms): 1,400 to 5,033 s each on 8 vCPUs (AMD EPYC).", "ωB97X-D3(BJ) relaxations and vibrations, and single points in four functionals, in PySCF (2 atoms): 10 s on 4 vCPUs (AMD EPYC).", "search for a reaction's path, with the learned potential OrbMol-v2, 3 runs (15 atoms): 311 to 525 s each on 16 vCPUs (AMD EPYC).", "ωB97X-D3(BJ) single points along a path, in PySCF (15 atoms): 1,282 s on 8 vCPUs (AMD EPYC).", "ωB97X-D3(BJ) saddle search and vibrations, and single points in four functionals, in PySCF (15 atoms): 2,713 s on 8 vCPUs (AMD EPYC).", "CCSD(T) in a triple-zeta basis, and MP2 in that and a quadruple-zeta one, in PySCF, 2 runs (13 to 15 atoms): 5,644 to 19,295 s each on 32 vCPUs (Intel Xeon).", "CCSD(T) in a triple-zeta basis, and MP2 in that and a quadruple-zeta one, in PySCF (2 atoms): 6 s on 4 vCPUs (AMD EPYC)."]}